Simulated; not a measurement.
{"material": "amorphous Si₅₅Y₃₈Al₇ oxide", "family": "silicate, aluminate and oxynitride glasses", "design": {"Al": 7, "Mg": 0, "Sr": 0, "La": 0, "Y": 38, "Sc": 0, "Ta": 0, "Ti": 0, "nitrogen": 0}, "nominal_atomic_percent": {"Si": 19.82, "Y": 13.69, "Al": 2.52, "O": 63.96}, "method": "One small cell of this glass, which a learned potential quenched from the melt. r²SCAN in the DFT code relaxed the atoms without spin, in a cell whose volume the potential had set, and HSE06 was run on the result. A gap lies between a cell's highest filled and lowest empty levels at Γ, so tail and defect states count. The formation energy is from the elements' crystals and O₂ and N₂ molecules, with no correction. The quench is many orders of magnitude faster than any real melt's, and the glass has no hydrogen or pores, so a deposited film may be denser or lighter. This composition may crystallise or unmix when it is really melted.", "check_against_measurements": "None of these values has been checked against measurements.", "atoms_in_the_cell": {"Al": 2, "O": 53, "Si": 16, "Y": 12}, "shows_crystalline_order": false, "formation_energy_ev_per_atom": -3.285, "r2scan_gap_ev": 4.667, "hse06_gap_ev": 5.758, "relaxation": {"converged": true, "steps": 7, "energy_change_ev": -0.093, "largest_force_left_ev_per_angstrom": 0.052}, "structure_from_the_learned_potential": {"cubic_cell_side_angstrom": 10.451, "positions_angstrom": {"Al": [[8.604, 3.058, 9.303], [8.782, 6.257, 10.227]], "O": [[8.741, 4.643, 6.73], [4.213, 4.252, 10.332], [8.953, 4.51, 10.212], [3.179, 0.521, 6.143], [8.382, 6.594, 8.548], [0.087, 6.705, 10.119], [9.442, 8.989, 4.227], [9.976, 2.992, 4.954], [10.181, 7.882, 7.329], [4.482, 2.743, 7.198], [1.087, 1.427, 0.218], [2.26, 5.027, 3.699], [1.751, 7.761, 1.564], [7.626, 6.46, 1.073], [8.835, 1.858, 0.161], [6.986, 3.198, 8.66], [5.193, 1.379, 3.69], [9.969, 0.626, 6.412], [1.438, 7.692, 4.567], [2.636, 9.767, 10.272], [5.747, 10.258, 7.083], [6.499, 0.498, 9.525], [7.143, 9.906, 4.554], [2.866, 6.075, 5.987], [0.885, 0.572, 4.07], [2.866, 8.449, 7.603], [10.373, 2.681, 2.206], [5.176, 8.693, 9.125], [3.107, 1.471, 8.81], [5.106, 1.3, 1.088], [2.012, 4.901, 8.68], [7.033, 2.522, 5.122], [4.922, 6.7, 7.417], [3.592, 6.833, 9.679], [9.951, 2.724, 8.221], [7.674, 1.807, 2.744], [3.176, 2.499, 2.533], [0.414, 5.399, 5.578], [2.201, 5.372, 0.835], [5.084, 6.687, 1.953], [4.602, 7.88, 5.027], [0.945, 0.345, 8.321], [6.307, 8.845, 1.376], [6.035, 3.782, 2.772], [3.537, 10.15, 2.631], [10.278, 5.838, 2.049], [8.545, 5.008, 4.094], [5.266, 5.226, 5.287], [1.652, 2.395, 6.773], [7.802, 9.07, 8.323], [7.882, 7.721, 6.031], [9.69, 0.076, 1.74], [7.282, 7.496, 3.445]], "Si": [[3.179, 1.797, 7.133], [1.954, 0.558, 9.608], [8.553, 7.865, 7.523], [6.313, 9.748, 8.468], [7.934, 8.472, 4.565], [6.453, 2.476, 3.618], [9.448, 4.496, 5.288], [3.029, 5.259, 9.844], [10.163, 1.512, 1.094], [0.294, 1.613, 7.398], [1.74, 6.104, 4.819], [0.935, 6.432, 1.071], [4.458, 6.497, 5.827], [4.067, 7.724, 8.355], [4.141, 1.196, 2.389], [6.59, 7.348, 1.985]], "Y": [[8.707, 4.325, 2.12], [5.146, 2.379, 9.468], [1.249, 9.23, 6.415], [6.508, 4.008, 6.606], [7.286, 0.34, 1.102], [1.451, 2.632, 3.941], [9.035, 0.907, 4.457], [4.963, 9.97, 5.164], [3.917, 8.553, 1.0], [0.107, 5.561, 7.949], [4.079, 4.72, 2.337], [0.784, 9.201, 2.946]]}}, "structure_relaxed_by_dft": {"cubic_cell_side_angstrom": 10.451, "positions_angstrom": {"Al": [[8.58, 3.063, 9.273], [8.743, 6.256, 10.19]], "O": [[8.752, 4.631, 6.731], [4.199, 4.24, 10.335], [8.965, 4.521, 10.167], [3.158, 0.479, 6.174], [8.362, 6.6, 8.518], [0.053, 6.706, 10.138], [9.442, 8.991, 4.237], [10.003, 2.991, 4.953], [10.173, 7.885, 7.319], [4.471, 2.732, 7.196], [1.079, 1.407, 0.229], [2.249, 5.039, 3.685], [1.752, 7.745, 1.57], [7.634, 6.483, 1.073], [8.805, 1.875, 0.151], [6.956, 3.218, 8.654], [5.219, 1.403, 3.697], [10.028, 0.567, 6.401], [1.443, 7.704, 4.564], [2.644, 9.768, 10.306], [5.747, 10.246, 7.092], [6.49, 0.487, 9.535], [7.155, 9.903, 4.544], [2.865, 6.084, 5.976], [0.872, 0.597, 3.982], [2.864, 8.407, 7.65], [10.342, 2.694, 2.152], [5.186, 8.681, 9.136], [3.123, 1.437, 8.83], [5.143, 1.331, 1.091], [2.024, 4.927, 8.661], [7.032, 2.559, 5.13], [4.928, 6.698, 7.401], [3.615, 6.811, 9.707], [9.917, 2.662, 8.217], [7.7, 1.838, 2.764], [3.215, 2.514, 2.526], [0.407, 5.422, 5.57], [2.172, 5.349, 0.827], [5.094, 6.687, 1.987], [4.582, 7.905, 5.026], [0.95, 0.315, 8.348], [6.306, 8.848, 1.411], [6.05, 3.804, 2.767], [3.584, 10.169, 2.622], [10.294, 5.838, 2.091], [8.537, 4.973, 4.101], [5.269, 5.25, 5.259], [1.654, 2.38, 6.831], [7.814, 9.082, 8.338], [7.862, 7.751, 6.043], [9.661, 0.069, 1.705], [7.3, 7.483, 3.455]], "Si": [[3.173, 1.771, 7.151], [1.961, 0.54, 9.621], [8.549, 7.883, 7.52], [6.314, 9.741, 8.468], [7.935, 8.472, 4.57], [6.475, 2.503, 3.618], [9.46, 4.49, 5.288], [3.014, 5.247, 9.855], [10.134, 1.502, 1.063], [0.305, 1.576, 7.412], [1.742, 6.112, 4.813], [0.924, 6.424, 1.08], [4.45, 6.512, 5.814], [4.086, 7.695, 8.378], [4.182, 1.214, 2.393], [6.592, 7.349, 2.004]], "Y": [[8.701, 4.342, 2.113], [5.135, 2.371, 9.457], [1.291, 9.214, 6.44], [6.486, 4.04, 6.588], [7.287, 0.341, 1.115], [1.406, 2.668, 3.822], [9.04, 0.898, 4.478], [4.976, 9.988, 5.158], [3.923, 8.547, 1.025], [0.115, 5.601, 7.948], [4.083, 4.72, 2.337], [0.743, 9.177, 2.944]]}}, "run_times": ["a learned potential's quench at 7 K/ps in LAMMPS, 4 melts to a run, 4 runs (397 to 402 atoms): 2,806 to 2,840 s each on 4 vCPUs (Intel Xeon).", "a learned potential's quench of 6 small cells in LAMMPS (78 atoms): 234 s on 4 vCPUs (AMD EPYC).", "r²SCAN relaxation, 6 runs (78 to 83 atoms): 35 to 62 s each on 16 vCPUs (Intel Xeon).", "r²SCAN single point, 6 runs (78 to 83 atoms): 8 to 22 s each on 16 vCPUs (Intel Xeon).", "HSE06 single point, 6 runs (78 to 83 atoms): 19 to 36 s each on 16 vCPUs (Intel Xeon)."]}